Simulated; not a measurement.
{"formula": "PtInF7", "space_group": "P2_1/c", "property": "orbital make-up of the electronic states", "method": {"name": "r²SCAN, with Löwdin's projections of the states", "program": "our DFT code", "known_error": "In our tests on 61 crystals, our DFT code and VASP agreed within 0.05 eV on a centre and 1 point on a share nine times in ten, but another choice of orbitals often changes a share by 10 to 60% of itself, and typically moves a centre by 0.1 eV, or by 0.3 for an early metal's d and 0.7 for a metal's p."}, "notes": ["Our DFT code projects the states on free atoms' orbitals, made orthogonal by Löwdin's method, and our own script averages over energy, so counts and shares are approximate.", "A shell's centre is the mean energy of the middle 80% of its filled states, over all its element's atoms, and its marks are the means around their 10% and 90% points. Its count includes its share of the bonds, so a formally empty shell has one too.", "What a shell has below the lowest energy that is counted, as in the 2s bands of N, O and F, is left out, so its count can be short.", "Energies are from the valence-band top, and states are counted down to −12 eV, or −17 for In 5s. A shell may have gaps between its marks, so its centre is a mean and needn't be a level. Weight in a distant band can pull a mark far out, and the centre too.", "The shares of the highest filled and the lowest empty state are means over any states that are degenerate with them. Those within 0.3 eV can differ, since a flatter band nearby can outweigh that state.", "The rest of the states lies in shells that aren't named, such as most elements' outer s, or in no orbital, as between the atoms. Most metals' empty p shells aren't projected on, so their neighbours' counts and shares take in part of that weight.", "These states are calculated without spin–orbit coupling, which would split In 5p and Pt 5d.", "The remaining notes are on the crystal's structure and ground state.", "In our tests on compounds of Rh, Ir, Pd, Pt or Au with oxygen or a halogen, the gap in r²SCAN was typically 30 to 50% narrower than HSE06's, which may itself be too wide.", "With spin–orbit coupling a gap in r²SCAN is usually too narrow, so it needn't be nearer the real one than the gap without."], "caution": "The crystal's structure or ground state is in some doubt; see the notes after the results.", "structure": {"cell": {"a": 8.409, "b": 5.256, "c": 11.623, "beta": 116.78}, "sites": [["Pt", "4e", 0.2293, 0.2326, 0.4571], ["In", "4e", 0.316, 0.7309, 0.2385], ["F", "4e", 0.0285, 0.6921, 0.1347], ["F", "4e", 0.202, 0.0765, 0.0886], ["F", "4e", 0.2081, 0.5417, 0.3598], ["F", "4e", 0.2459, 0.5878, 0.0454], ["F", "4e", 0.241, 0.0484, 0.315], ["F", "4e", 0.4654, 0.1035, 0.7708], ["F", "4e", 0.4856, 0.2545, 0.5474]], "relaxed_in": "r²SCAN", "starting_structure": "a guess, made by putting other elements into another crystal's structure, and relaxing or resizing it with learned potentials"}, "values": {"filled_shells": {"Pt 5d": {"electrons_per_atom": 7.3, "centre_eV": -3.15, "lower_mark_eV": -6.6, "upper_mark_eV": -0.1}, "In 5s": {"electrons_per_atom": 0.4, "centre_eV": -6.38, "lower_mark_eV": -7.6, "upper_mark_eV": -3.2}, "In 5p": {"electrons_per_atom": 0.5, "centre_eV": -4.74, "lower_mark_eV": -6.8, "upper_mark_eV": -2.2}, "F 2p": {"electrons_per_atom": 5.5, "centre_eV": -3.4, "lower_mark_eV": -6.0, "upper_mark_eV": -1.5}}, "shares_within_0.3_eV_of_the_valence_band_top_percent": {"Pt 5d": 50, "F 2p": 48, "the rest": 1}, "shares_within_0.3_eV_of_the_conduction_band_bottom_percent": {"Pt 5d": 51, "F 2p": 28, "In 5s": 10, "In 5p": 2, "the rest": 9}, "shares_of_the_highest_filled_state_percent": {"F 2p": 52, "Pt 5d": 47, "the rest": 1}, "shares_of_the_lowest_empty_state_percent": {"Pt 5d": 51, "F 2p": 26, "In 5s": 11, "In 5p": 2, "the rest": 10}}, "ground_state": {"method": "r²SCAN", "program": "our DFT code", "energy_above_hull_meV_per_atom": 0, "magnetic_order": "none"}, "notes_on_the_results": {"notes": ["The remaining notes are on the crystal's structure and ground state.", "The ground state's band edges weren't searched for again with spin–orbit coupling, so its gap with that may be too wide."]}, "run_times": {"this_property": ["Our DFT code, r²SCAN single point with density of states (36 atoms, 45 k-points, 462-point k-mesh for the density of states): 73 s on 16 vCPUs (AMD EPYC)."]}}